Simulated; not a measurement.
{"subject": "Diffusion of S in place of Si, with one Si vacancy, along the (211) twin boundary of MoSi2 (C11b)", "series": ["Vacancies, alone or with a guest, diffusing along the (211) twin boundary of MoSi2 (C11b), in which the moving element changes", "Diffusion of S in place of Si, with one Si vacancy, along grain boundaries of MoSi2 (C11b), in which the boundary changes"], "method": "Plane-wave PAW r²SCAN, at a cutoff of 450 eV, with no spin–orbit coupling, zero-point energy, tunnelling or entropy. The periodic cell has 162 sites and one defect, 8.4 Å from its images. Its size is fixed, as are the atoms at its second boundary, 12.9 Å away. The perfect crystal's cell has 81 sites, and meshes that are about as dense. The perfect crystal's lowest form was also relaxed in r²SCAN in a cell of 432 sites. That changes its lowest energy by -0.21 eV in r²SCAN, -0.15 eV in PBEsol and -0.17 eV in RPBE, and the segregation energies count from there. The perfect crystal's barriers are still the smaller cell's. A learned potential proposed the defect's forms and the hops between them, some of several atoms at once, within about 4.5 Å of the boundary. An optimiser of ours then relaxed on r²SCAN's forces the forms that might be lowest, and the forms and saddles of the lowest routes, aiming at 0.03 eV/Å, on 4 k-points and with a Gaussian smearing of 0.25 eV. Those runs had no spin. It passed by those of the host's hops that the potential, corrected by the case's DFT results, put about 0.3 eV or more under their route's top. Hops in which atoms pass from site to site in a ring round the cell, or that take an antisite about half its width from the rest of the defect, were left out. Each relaxed hop was traced from end to end, in steps that move no atom by more than about 1 Å, so a short one may have no points but its ends and its top. No frequencies were calculated. Each energy is a single point on 27 k-points, with a search for lower electronic states, extrapolated from a smearing of 0.15 eV. There the program solves a few k-points and interpolates to the rest, and the search's trials take a coarser mesh. The other methods are such single points on r²SCAN's deciding structures, on 27 k-points, scaled to their own volume of MoSi2: PBEsol (300 eV, lengths × 0.9978) and RPBE (300 eV, lengths × 1.0101). Lengths, charges and moments are r²SCAN's. A route is a chain of hops that carries S on without end, at least partly along the named direction, and its migration barrier is its highest point over that defect's lowest form. A guest and its vacancy or extra atom travel together, within about half the cell's width, so routes on which they part are left out. Of the host's atoms only Si was sent from site to site, so forms and routes with antisites weren't sought, though any that turned up count. They could raise or lower the barrier. Each migration barrier counts from the lowest state in its own cell, so where the boundary binds the mover it can have a higher one than the crystal and still carry more.", "known_errors": "In random cases without a gap, a second search, twice as hard and on another potential, changed the easiest direction's value by 0.03 eV on average (2% of the mean value), and by over 0.1 eV in 4 of 32, and the other direction's by 0.02 eV on average (1% of the mean value), and by over 0.1 eV in 3 of 32. In tests, mostly of metals' grain boundaries, a new search in a cell of about twice the area changed the easiest direction's value by 0.15 eV on average (8% of the mean value), and by over 0.1 eV in 7 of 12, and the other direction's by 0.13 eV on average (6% of the mean value), and by over 0.1 eV in 3 of 11. One ordered boundary or interface at 0 K isn't a real one, which is more disordered and has many routes. In MoSi2 and WSi2 a defect's energy can converge slowly with the cell's size. So a weak binding's sign may differ at a lower coverage. ", "lab_check": "Too few measurements could be compared to pass or fail our migration barriers in conducting compounds. The mean error of r²SCAN was 1.56 eV for 3 loosely measured activation energies of guests in films of TiN (205% of their size, with all of ours too high). Such measurements disagree widely, and a film may have open gaps between its grains.", "clean_boundary": {"method": "r²SCAN", "crystal": "C11b", "disorientation_deg": 42.11, "energy_J_m2": 1.551, "excess_volume_A": 0.22, "work_of_separation_J_m2": 3.24, "roomiest_hole_radius_A": 2.23, "roomiest_hole_radius_in_the_bulk_A": 1.73, "repeat_in_coincidence_cells": 1, "found_by": "A search of 886 trials on interatomic potentials, ranked by the learned PET-MAD, varied the grains' slide, the boundary's number of atoms and its repeat, at the crystal's composition. r²SCAN relaxed the lowest candidates, and this is the lowest of those that ended soundly, or the simplest that ties with it."}, "in_the_perfect_crystal": [{"defect": "S in place of Si, with one Si vacancy", "searched": {"PET-MAD": {"starts": 42, "forms": 12, "paths": 19}, "r²SCAN": {"forms": 3, "paths": 2, "further_tops_looked_at": 1}}, "forms": [{"form": "A", "S": {"neighbours_A": {"Mo": [2.46, 2.46, 2.47, 2.47]}, "next_atom_beyond_those_A": 2.86, "Voronoi_volume_A3": 15.5, "from_the_nearest_Si_site_A": 0.34, "Bader_charge_e": -0.9}, "emptiest_Si_site_before_it_was_emptied": {"neighbours_A": {"Si": [2.58, 2.63, 2.63, 2.63, 2.63, 3.2, 3.2, 3.2, 3.2], "Mo": [2.6, 2.6, 2.6, 2.6, 2.62]}, "next_atom_beyond_those_A": 4.11, "Voronoi_volume_A3": 13.4}, "nearest_atom_to_that_site_now_A": 2.23, "S_to_that_A": 2.23, "over_the_lowest_form_eV": {"r²SCAN": 0.0}}, {"form": "B", "S": {"neighbours_A": {"Mo": [2.45, 2.56, 2.56, 2.63, 2.71], "Si": [2.66, 2.67, 2.67, 2.82, 3.07, 3.07]}, "next_atom_beyond_those_A": 3.33, "Voronoi_volume_A3": 15.0, "from_the_nearest_Si_site_A": 0.15, "Bader_charge_e": -0.87}, "emptiest_Si_site_before_it_was_emptied": {"neighbours_A": {"Si": [2.58, 2.63, 2.63, 2.63, 2.63, 3.2, 3.2, 3.2, 3.2], "Mo": [2.6, 2.6, 2.6, 2.6, 2.62]}, "next_atom_beyond_those_A": 4.11, "Voronoi_volume_A3": 13.4}, "nearest_atom_to_that_site_now_A": 2.43, "S_to_that_A": 2.5, "over_the_lowest_form_eV": {"r²SCAN": 0.4}}, {"form": "C", "S": {"neighbours_A": {"Mo": [2.51, 2.51, 2.55, 2.55, 2.68], "Si": [2.6, 2.69, 2.69, 2.76, 2.76]}, "next_atom_beyond_those_A": 3.22, "Voronoi_volume_A3": 13.7, "from_the_nearest_Si_site_A": 0.09, "Bader_charge_e": -0.92}, "emptiest_Si_site_before_it_was_emptied": {"neighbours_A": {"Si": [2.58, 2.63, 2.63, 2.63, 2.63, 3.2, 3.2, 3.2, 3.2], "Mo": [2.6, 2.6, 2.6, 2.6, 2.62]}, "next_atom_beyond_those_A": 4.11, "Voronoi_volume_A3": 13.4}, "nearest_atom_to_that_site_now_A": 2.45, "S_to_that_A": 3.15, "over_the_lowest_form_eV": {"r²SCAN": 0.49}}], "main_hops": [{"hop": 1, "between_forms": ["B", "B"], "atoms_that_move_A": [["S", 2.37]], "S_at_the_top": {"neighbours_A": {"Mo": [2.32, 2.37, 2.62], "Si": [2.38, 2.49]}, "next_atom_beyond_those_A": 2.94, "Voronoi_volume_A3": 16.4, "Bader_charge_e": -0.92}, "top_over_its_two_ends_eV": {"r²SCAN": [0.71, 0.71]}, "top_over_the_lowest_form_eV": {"r²SCAN": 1.1}}, {"hop": 2, "between_forms": ["B", "C"], "atoms_that_move_A": [["Si", 2.46]], "Si_at_the_top": {"neighbours_A": {"Si": [2.36, 2.39], "Mo": [2.38, 2.39]}, "next_atom_beyond_those_A": 2.88, "Voronoi_volume_A3": 16.5, "Bader_charge_e": 0.03}, "top_over_its_two_ends_eV": {"r²SCAN": [0.75, 0.66]}, "top_over_the_lowest_form_eV": {"r²SCAN": 1.15}}], "lowest_route_in_any_direction": {"hops_in_a_repeat": 10, "repeat_A": 4.53, "highest_hop": 2, "migration_barrier_eV": {"r²SCAN": 1.15, "PBEsol": 1.12, "RPBE": 1.05}}}], "at_the_boundary": [{"defect": "S in place of Si, with one Si vacancy", "searched": {"PET-MAD": {"starts": 169, "forms": 156, "paths": 314}, "r²SCAN": {"forms": 33, "paths": 25, "further_tops_looked_at": 23}}, "forms": [{"form": "A", "S": {"height_A": 0.17, "neighbours_A": {"Si": [2.11], "Mo": [2.35, 2.5, 2.53]}, "next_atom_beyond_those_A": 3.17, "Voronoi_volume_A3": 18.0, "from_the_nearest_Si_site_A": 1.07, "Bader_charge_e": -1.2}, "emptiest_Si_site_before_it_was_emptied": {"height_A": 1.23, "neighbours_A": {"Si": [2.45, 2.5, 2.61, 2.68, 2.73], "Mo": [2.47, 2.61, 2.61, 2.67]}, "next_atom_beyond_those_A": 3.04, "Voronoi_volume_A3": 13.9}, "nearest_atom_to_that_site_now_A": 1.71, "S_to_that_A": 1.71, "over_the_lowest_form_eV": {"r²SCAN": 0.0}}, {"form": "B", "S": {"height_A": 1.13, "neighbours_A": {"Si": [2.32, 2.63, 2.74, 2.84, 2.85], "Mo": [2.44, 2.52, 2.56, 2.65]}, "next_atom_beyond_those_A": 3.11, "Voronoi_volume_A3": 14.1, "from_the_nearest_Si_site_A": 0.12, "Bader_charge_e": -1.09}, "emptiest_Si_site_before_it_was_emptied": {"height_A": 0.0, "neighbours_A": {"Si": [2.41, 2.41, 2.55, 2.77, 2.77], "Mo": [2.45, 2.49, 2.49, 2.5]}, "next_atom_beyond_those_A": 3.4, "Voronoi_volume_A3": 13.2}, "nearest_atom_to_that_site_now_A": 2.21, "S_to_that_A": 3.39, "over_the_lowest_form_eV": {"r²SCAN": 0.8}}, {"form": "C", "S": {"height_A": 0.31, "neighbours_A": {"Si": [2.2, 2.45, 2.55], "Mo": [2.4, 2.53, 2.6, 2.81]}, "next_atom_beyond_those_A": 3.13, "Voronoi_volume_A3": 15.4, "from_the_nearest_Si_site_A": 1.53, "Bader_charge_e": -1.26}, "emptiest_Si_site_before_it_was_emptied": {"height_A": 1.23, "neighbours_A": {"Si": [2.45, 2.5, 2.61, 2.68, 2.73], "Mo": [2.47, 2.61, 2.61, 2.67]}, "next_atom_beyond_those_A": 3.04, "Voronoi_volume_A3": 13.9}, "nearest_atom_to_that_site_now_A": 1.96, "S_to_that_A": 1.96, "over_the_lowest_form_eV": {"r²SCAN": 1.19}}, {"form": "D", "S": {"height_A": 1.93, "neighbours_A": {"Si": [2.48, 2.62, 2.74, 2.75, 2.79], "Mo": [2.49, 2.5, 2.5, 2.52, 2.64]}, "next_atom_beyond_those_A": 3.24, "Voronoi_volume_A3": 13.5, "from_the_nearest_Si_site_A": 0.1, "Bader_charge_e": -0.96}, "emptiest_Si_site_before_it_was_emptied": {"height_A": 1.23, "neighbours_A": {"Si": [2.45, 2.5, 2.61, 2.68, 2.73], "Mo": [2.47, 2.61, 2.61, 2.67]}, "next_atom_beyond_those_A": 3.04, "Voronoi_volume_A3": 13.9}, "nearest_atom_to_that_site_now_A": 2.27, "S_to_that_A": 3.94, "over_the_lowest_form_eV": {"r²SCAN": 1.24}}, {"form": "E", "S": {"height_A": 1.18, "neighbours_A": {"Si": [2.19, 2.52], "Mo": [2.5, 2.54, 2.55, 2.6]}, "next_atom_beyond_those_A": 3.3, "Voronoi_volume_A3": 16.4, "from_the_nearest_Si_site_A": 1.35, "Bader_charge_e": -1.21}, "emptiest_Si_site_before_it_was_emptied": {"height_A": 2.45, "neighbours_A": {"Si": [2.57, 2.59, 2.65, 2.66, 2.77, 3.07, 3.18, 3.2, 3.22], "Mo": [2.58, 2.61, 2.62, 2.62, 2.74]}, "next_atom_beyond_those_A": 4.1, "Voronoi_volume_A3": 13.9}, "nearest_atom_to_that_site_now_A": 1.59, "S_to_that_A": 1.59, "over_the_lowest_form_eV": {"r²SCAN": 1.25}}, {"form": "F", "S": {"height_A": 0.12, "neighbours_A": {"Mo": [2.32, 2.37, 2.41, 2.58], "Si": [2.42, 2.55, 2.73, 2.92]}, "next_atom_beyond_those_A": 3.34, "Voronoi_volume_A3": 14.5, "from_the_nearest_Si_site_A": 0.18, "Bader_charge_e": -1.05}, "emptiest_Si_site_before_it_was_emptied": {"height_A": 2.45, "neighbours_A": {"Si": [2.57, 2.59, 2.65, 2.66, 2.77, 3.07, 3.18, 3.2, 3.22], "Mo": [2.58, 2.61, 2.62, 2.62, 2.74]}, "next_atom_beyond_those_A": 4.1, "Voronoi_volume_A3": 13.9}, "nearest_atom_to_that_site_now_A": 2.46, "S_to_that_A": 2.67, "over_the_lowest_form_eV": {"r²SCAN": 1.28}}, {"form": "G", "S": {"height_A": 1.85, "neighbours_A": {"Si": [2.46, 2.65, 2.73, 2.75, 2.81], "Mo": [2.48, 2.53, 2.54, 2.64, 2.72]}, "next_atom_beyond_those_A": 3.33, "Voronoi_volume_A3": 14.0, "from_the_nearest_Si_site_A": 0.15, "Bader_charge_e": -0.98}, "emptiest_Si_site_before_it_was_emptied": {"height_A": 0.0, "neighbours_A": {"Si": [2.55, 2.68, 2.68, 2.73, 2.73], "Mo": [2.62, 2.62, 2.68, 2.77]}, "next_atom_beyond_those_A": 3.2, "Voronoi_volume_A3": 15.3}, "nearest_atom_to_that_site_now_A": 2.32, "S_to_that_A": 3.66, "over_the_lowest_form_eV": {"r²SCAN": 1.49}}], "main_hops": [{"hop": 1, "between_forms": ["F", "E"], "atoms_that_move_A": [["S", 1.3]], "S_at_the_top": {"height_A": 0.59, "neighbours_A": {"Si": [2.22, 2.58], "Mo": [2.37, 2.39, 2.51]}, "next_atom_beyond_those_A": 2.92, "Voronoi_volume_A3": 16.0, "Bader_charge_e": -1.17}, "top_over_its_two_ends_eV": {"r²SCAN": [0.51, 0.54]}, "top_over_the_lowest_form_eV": {"r²SCAN": 1.79}}, {"hop": 2, "between_forms": ["one that isn't listed", "one that isn't listed"], "atoms_that_move_A": [["Si", 2.33]], "Si_at_the_top": {"height_A": 0.56, "neighbours_A": {"Si": [2.36, 2.53], "Mo": [2.39, 2.45, 2.67]}, "next_atom_beyond_those_A": 3.03, "Voronoi_volume_A3": 17.1, "Bader_charge_e": 0.04}, "top_over_the_lowest_form_eV": {"r²SCAN": 1.81}}, {"hop": 3, "between_forms": ["one that isn't listed", "F"], "atoms_that_move_A": [["Si", 2.57]], "Si_at_the_top": {"height_A": 2.56, "neighbours_A": {"Si": [2.34, 2.46], "Mo": [2.36, 2.46, 2.62], "S": [2.5]}, "next_atom_beyond_those_A": 3.01, "Voronoi_volume_A3": 16.1, "Bader_charge_e": 0.09}, "top_over_the_lowest_form_eV": {"r²SCAN": 1.85}}, {"hop": 4, "between_forms": ["one that isn't listed", "one that isn't listed"], "atoms_that_move_A": [["Si", 2.49]], "Si_at_the_top": {"height_A": 0.78, "neighbours_A": {"Si": [2.23, 2.36], "Mo": [2.43, 2.54, 2.57]}, "next_atom_beyond_those_A": 2.93, "Voronoi_volume_A3": 16.3}, "top_over_the_lowest_form_eV": {"r²SCAN": 1.86}}, {"hop": 5, "between_forms": ["C", "B"], "atoms_that_move_A": [["S", 1.96]], "S_at_the_top": {"height_A": 0.72, "neighbours_A": {"Si": [2.25, 2.27], "Mo": [2.32]}, "next_atom_beyond_those_A": 2.59, "Voronoi_volume_A3": 15.6, "Bader_charge_e": -1.18}, "top_over_its_two_ends_eV": {"r²SCAN": [0.69, 1.08]}, "top_over_the_lowest_form_eV": {"r²SCAN": 1.88}}, {"hop": 6, "between_forms": ["D", "G"], "atoms_that_move_A": [["Si", 2.38]], "Si_at_the_top": {"height_A": 0.77, "neighbours_A": {"Si": [2.31], "Mo": [2.37, 2.5, 2.52]}, "next_atom_beyond_those_A": 2.98, "Voronoi_volume_A3": 17.5, "Bader_charge_e": -0.15}, "top_over_its_two_ends_eV": {"r²SCAN": [0.79, 0.55]}, "top_over_the_lowest_form_eV": {"r²SCAN": 2.04}}], "lowest_route_along_[1-20]": {"hops_in_a_repeat": 16, "repeat_A": {"[1-20]": 7.16, "[21-5]": 0.0}, "highest_hop": 5, "migration_barrier_eV": {"r²SCAN": 1.88, "PBEsol": 1.51, "RPBE": 1.62}}, "lowest_route_along_[21-5]": {"hops_in_a_repeat": 14, "repeat_A": {"[1-20]": 2.15, "[21-5]": 3.97}, "highest_hop": 6, "migration_barrier_eV": {"r²SCAN": 2.04, "PBEsol": 1.7, "RPBE": 1.83}}}], "result": {"in the perfect crystal": {"migration_barrier_eV": {"r²SCAN": 1.15, "PBEsol": 1.12, "RPBE": 1.05}}, "along [1-20]": {"migration_barrier_eV": {"r²SCAN": 1.88, "PBEsol": 1.51, "RPBE": 1.62}}, "along [21-5]": {"migration_barrier_eV": {"r²SCAN": 2.04, "PBEsol": 1.7, "RPBE": 1.83}}, "segregation_energy_eV_negative_if_bound": {"r²SCAN": -1.46, "PBEsol": -1.16, "RPBE": -1.26}, "easiest_direction_less_the_perfect_crystal_eV": {"r²SCAN": 0.73, "PBEsol": 0.39, "RPBE": 0.58}, "agreement": "The methods agree on the sign. In r²SCAN, PBEsol and RPBE the migration barrier is higher along the boundary. They span 0.34 eV, or 47% of the largest.", "log10_rates": {"about": "The common logarithm of (kT/h) exp(−E/kT), per second, with that migration barrier as E. The prefactor is assumed, and entropies and correlation are left out, so it may be off by a few powers of ten. It's for a defect that is already there.", "at_100_C": {"easiest direction": {"r²SCAN": -12.5, "PBEsol": -7.5, "RPBE": -9.0, "spread": 5.0}, "perfect crystal": {"r²SCAN": -2.6, "PBEsol": -2.2, "RPBE": -1.3, "spread": 1.3}}, "at_400_C": {"easiest direction": {"r²SCAN": -0.9, "PBEsol": 1.8, "RPBE": 1.0, "spread": 2.7}, "perfect crystal": {"r²SCAN": 4.5, "PBEsol": 4.8, "RPBE": 5.3, "spread": 0.8}}}}, "structures": {"of": "S in place of Si, with one Si vacancy, at the boundary, relaxed in r²SCAN", "cell_A": [[9.3072, 3.9741, 0.0], [-2.8638, 7.9482, 0.0], [0.0, 0.0, 25.7905]], "boundary_at_z_A": 12.9, "symbols": "Mo Mo Mo Mo Mo Mo Mo Mo Mo Si Si Si Si Si Si Si Si Si Si Si Si Si Si Si Si Si Si Mo Mo Mo Mo Mo Mo Mo Mo Mo Mo Mo Mo Mo Mo Mo Mo Mo Mo Mo Mo Mo Mo Mo Mo Mo Mo Mo Mo Mo Mo Mo Mo Mo Mo Mo Mo Mo Mo Mo Mo Mo Mo Mo Mo Mo Si Si Si Si Si Si Si Si Si Si Si Si Si Si Si Si Si Si Si Si Si Si Si Si Si Si Si Si Si Si Si Si Si Si Si Si Si Si Si Si Si Si Si Si Si Si Si Si Si Si Si Si Si Si Si Si Si Si Si Si Si Si Si Si Si Si Si Si Si Si Si Si Si Si Si Si Si Si Si Si Si Si Si Si Si Si Si Si S", "lowest_form_A": [[2.23, -1.09, 0.0], [6.46, -0.9, 1.56], [6.46, -0.9, 24.23], [4.38, 2.89, 0.0], [8.61, 3.08, 1.56], [8.61, 3.08, 24.23], [6.52, 6.86, 0.0], [10.75, 7.05, 1.56], [10.75, 7.05, 24.23], [2.42, 1.41, 0.0], [4.62, 0.12, 0.0], [4.27, -2.28, 1.23], [1.44, 0.48, 1.99], [1.44, 0.48, 23.8], [4.27, -2.28, 24.56], [4.56, 5.38, 0.0], [6.77, 4.1, 0.0], [6.42, 1.69, 1.23], [3.59, 4.45, 1.99], [3.59, 4.45, 23.8], [6.42, 1.69, 24.56], [6.71, 9.36, 0.0], [8.92, 8.07, 0.0], [8.56, 5.66, 1.23], [5.74, 8.43, 1.99], [5.74, 8.43, 23.8], [8.56, 5.66, 24.56], [3.57, -0.65, 2.94], [0.72, -0.4, 4.33], [5.01, -0.13, 5.74], [2.13, 0.12, 7.15], [6.43, 0.38, 8.54], [3.58, 0.65, 9.91], [0.67, 0.94, 11.34], [5.01, 1.12, 12.9], [0.72, 0.87, 14.44], [3.62, 0.65, 15.88], [6.46, 0.39, 17.23], [2.16, 0.12, 18.65], [5.03, -0.13, 20.04], [0.73, -0.4, 21.46], [3.58, -0.65, 22.85], [5.72, 3.32, 2.94], [2.86, 3.58, 4.33], [7.16, 3.84, 5.74], [4.29, 4.1, 7.13], [8.58, 4.36, 8.54], [5.74, 4.6, 9.94], [2.86, 4.83, 11.33], [7.06, 5.06, 12.9], [2.9, 4.84, 14.44], [5.76, 4.63, 15.86], [8.61, 4.37, 17.22], [4.31, 4.1, 18.65], [7.18, 3.84, 20.04], [2.87, 3.58, 21.46], [5.73, 3.32, 22.85], [7.87, 7.3, 2.94], [5.01, 7.55, 4.32], [9.3, 7.82, 5.75], [6.43, 8.07, 7.14], [10.74, 8.34, 8.56], [7.87, 8.55, 9.94], [4.92, 8.79, 11.3], [9.3, 9.02, 12.91], [5.0, 8.82, 14.45], [7.91, 8.6, 15.86], [10.76, 8.34, 17.23], [6.46, 8.07, 18.65], [9.32, 7.82, 20.04], [5.02, 7.55, 21.46], [7.87, 7.3, 22.85], [3.61, 1.92, 2.45], [5.7, 0.74, 3.43], [5.73, -1.79, 3.85], [2.85, 1.01, 4.84], [2.87, -1.53, 5.26], [5.0, -2.71, 6.22], [2.14, 2.7, 6.69], [4.28, 1.52, 7.64], [4.29, -1.03, 8.08], [1.41, 1.78, 9.04], [3.51, -1.93, 10.48], [5.71, -0.48, 10.91], [2.92, 2.24, 11.67], [4.74, -1.38, 12.88], [2.95, 2.22, 14.1], [5.72, -0.49, 14.86], [3.58, -1.92, 15.29], [1.49, -0.76, 16.28], [1.45, 1.78, 16.73], [4.32, -1.03, 17.71], [4.31, 1.52, 18.14], [2.16, 2.7, 19.1], [5.03, -2.71, 19.57], [2.88, -1.52, 20.53], [2.87, 1.02, 20.95], [5.74, -1.79, 21.94], [5.71, 0.74, 22.36], [3.62, 1.92, 23.34], [5.76, 5.89, 2.45], [7.85, 4.72, 3.43], [7.88, 2.18, 3.85], [5.0, 4.99, 4.83], [5.02, 2.45, 5.26], [7.16, 1.26, 6.22], [4.29, 6.68, 6.69], [6.44, 5.49, 7.64], [6.45, 2.94, 8.08], [3.56, 5.75, 9.05], [3.59, 3.22, 9.47], [5.68, 2.05, 10.44], [7.9, 3.47, 10.88], [5.02, 6.24, 11.65], [6.94, 2.56, 12.86], [4.7, 3.8, 12.85], [5.08, 6.26, 14.11], [7.86, 3.5, 14.88], [5.72, 2.05, 15.32], [3.63, 3.22, 16.3], [3.59, 5.76, 16.73], [6.46, 2.95, 17.71], [6.46, 5.5, 18.14], [4.31, 6.68, 19.1], [7.17, 1.26, 19.57], [5.03, 2.45, 20.53], [5.02, 4.99, 20.96], [7.89, 2.18, 21.94], [7.86, 4.71, 22.36], [5.77, 5.89, 23.34], [7.91, 9.87, 2.45], [10.0, 8.69, 3.43], [10.03, 6.16, 3.85], [7.15, 8.97, 4.84], [7.17, 6.42, 5.26], [9.3, 5.24, 6.23], [6.44, 10.65, 6.7], [8.58, 9.47, 7.66], [8.58, 6.94, 8.12], [5.75, 9.74, 9.1], [5.74, 7.2, 9.47], [7.83, 6.02, 10.46], [10.03, 7.46, 10.91], [7.86, 11.15, 9.56], [9.01, 6.56, 12.92], [6.9, 7.9, 12.57], [7.03, 10.08, 14.13], [10.07, 7.46, 14.88], [7.86, 6.03, 15.32], [5.78, 7.2, 16.3], [5.74, 9.73, 16.74], [8.62, 6.93, 17.71], [8.6, 9.47, 18.14], [6.46, 10.66, 19.1], [9.32, 5.24, 19.57], [7.18, 6.42, 20.53], [7.16, 8.96, 20.96], [10.04, 6.16, 21.94], [10.01, 8.69, 22.36], [7.91, 9.87, 23.34], [1.65, -0.69, 12.72]], "top_of_the_easiest_route_A": [[2.23, -1.09, 0.0], [6.46, -0.9, 1.56], [6.46, -0.9, 24.23], [4.38, 2.89, 0.0], [8.61, 3.08, 1.56], [8.61, 3.08, 24.23], [6.52, 6.86, 0.0], [10.75, 7.05, 1.56], [10.75, 7.05, 24.23], [2.42, 1.41, 0.0], [4.62, 0.12, 0.0], [4.27, -2.28, 1.23], [1.44, 0.48, 1.99], [1.44, 0.48, 23.8], [4.27, -2.28, 24.56], [4.56, 5.38, 0.0], [6.77, 4.1, 0.0], [6.42, 1.69, 1.23], [3.59, 4.45, 1.99], [3.59, 4.45, 23.8], [6.42, 1.69, 24.56], [6.71, 9.36, 0.0], [8.92, 8.07, 0.0], [8.56, 5.66, 1.23], [5.74, 8.43, 1.99], [5.74, 8.43, 23.8], [8.56, 5.66, 24.56], [3.56, -0.66, 2.95], [0.69, -0.41, 4.34], [4.98, -0.15, 5.75], [2.1, 0.1, 7.15], [6.38, 0.36, 8.57], [3.51, 0.63, 9.94], [0.64, 0.84, 11.34], [4.94, 1.11, 12.88], [0.79, 0.9, 14.45], [3.66, 0.69, 15.81], [6.51, 0.42, 17.21], [2.2, 0.15, 18.63], [5.06, -0.11, 20.02], [0.75, -0.38, 21.46], [3.59, -0.64, 22.84], [5.7, 3.31, 2.95], [2.84, 3.57, 4.33], [7.12, 3.82, 5.76], [4.24, 4.08, 7.15], [8.53, 4.33, 8.57], [5.68, 4.56, 9.96], [2.78, 4.77, 11.29], [7.17, 5.01, 12.94], [2.94, 4.94, 14.31], [5.82, 4.65, 15.86], [8.67, 4.39, 17.23], [4.34, 4.12, 18.63], [7.21, 3.86, 20.04], [2.89, 3.59, 21.45], [5.74, 3.33, 22.84], [7.85, 7.28, 2.95], [4.99, 7.54, 4.34], [9.27, 7.8, 5.76], [6.39, 8.05, 7.16], [10.67, 8.31, 8.56], [7.82, 8.55, 9.98], [4.9, 8.78, 11.37], [9.2, 9.03, 12.86], [5.11, 8.86, 14.48], [7.96, 8.62, 15.85], [10.82, 8.37, 17.18], [6.5, 8.09, 18.65], [9.36, 7.84, 20.03], [5.04, 7.56, 21.46], [7.89, 7.3, 22.84], [3.6, 1.91, 2.45], [5.69, 0.73, 3.43], [5.72, -1.8, 3.85], [2.83, 1.0, 4.84], [2.84, -1.54, 5.26], [4.97, -2.73, 6.23], [2.1, 2.68, 6.7], [4.24, 1.5, 7.64], [4.24, -1.06, 8.08], [1.35, 1.75, 9.06], [1.4, -0.79, 9.49], [3.49, -1.96, 10.56], [5.5, -0.5, 10.79], [2.78, 2.22, 11.66], [2.6, -0.2, 12.87], [2.98, 2.32, 14.08], [5.76, -0.46, 14.87], [3.63, -1.87, 15.16], [1.55, -0.73, 16.3], [1.49, 1.82, 16.71], [4.36, -1.0, 17.67], [4.34, 1.55, 18.12], [2.2, 2.73, 19.08], [5.06, -2.69, 19.55], [2.91, -1.51, 20.52], [2.89, 1.03, 20.94], [5.76, -1.78, 21.93], [5.72, 0.75, 22.35], [3.63, 1.93, 23.34], [5.75, 5.89, 2.46], [7.84, 4.7, 3.43], [7.86, 2.17, 3.85], [4.98, 4.98, 4.84], [4.99, 2.43, 5.26], [7.12, 1.25, 6.23], [4.25, 6.66, 6.7], [6.4, 5.47, 7.66], [6.38, 2.95, 8.12], [3.54, 5.72, 9.06], [3.54, 3.2, 9.48], [5.64, 2.04, 10.48], [7.82, 3.45, 10.91], [6.93, 2.54, 12.97], [4.8, 3.76, 12.66], [5.3, 6.3, 14.08], [7.97, 3.51, 14.88], [5.78, 2.07, 15.33], [3.68, 3.3, 16.23], [3.65, 5.79, 16.7], [6.51, 2.98, 17.7], [6.5, 5.52, 18.14], [4.34, 6.7, 19.09], [7.21, 1.28, 19.56], [5.06, 2.47, 20.52], [5.04, 5.0, 20.94], [7.91, 2.19, 21.94], [7.87, 4.72, 22.36], [5.77, 5.9, 23.34], [7.9, 9.86, 2.46], [9.98, 8.68, 3.43], [10.01, 6.15, 3.85], [7.12, 8.95, 4.85], [7.14, 6.4, 5.26], [9.26, 5.22, 6.23], [6.4, 10.63, 6.7], [8.54, 9.44, 7.66], [8.54, 6.9, 8.1], [5.66, 9.69, 9.07], [5.68, 7.15, 9.52], [7.73, 5.99, 10.54], [9.94, 7.42, 10.9], [7.11, 10.2, 11.67], [9.08, 6.53, 12.93], [6.93, 7.79, 12.76], [7.27, 10.24, 14.13], [10.13, 7.54, 14.82], [7.93, 6.04, 15.32], [5.82, 7.22, 16.32], [5.8, 9.76, 16.74], [8.66, 6.95, 17.7], [8.65, 9.49, 18.12], [6.5, 10.67, 19.1], [9.36, 5.26, 19.56], [7.21, 6.44, 20.53], [7.19, 8.98, 20.95], [10.06, 6.17, 21.93], [10.02, 8.7, 22.36], [7.92, 9.87, 23.34], [6.98, -1.5, 12.18]]}, "run_times": ["search for forms and paths on the learned potential PET-MAD (161 atoms): 2,772 s on 16 vCPUs (AMD EPYC).", "r²SCAN relaxations of forms, paths and saddles in the DFT code, 82 runs (80 to 161 atoms): 75 to 3,423 s each on 8 vCPUs (AMD EPYC, AMD EPYC 9755, Intel Xeon, Intel Xeon 6975P-C).", "search for forms and paths on the learned potential PET-MAD, 14 runs (80 to 161 atoms): 3 to 1,745 s each on 8 vCPUs (AMD EPYC, Intel Xeon).", "r²SCAN single point, with a search for lower electronic states, in the DFT code, 15 runs (161 to 432 atoms): 31 to 69 s each on one H100.", "PBEsol stresses of the perfect crystal, for its lattice, in the DFT code (3 atoms): 20 s on 16 vCPUs (AMD EPYC).", "PBEsol single point, with a search for lower electronic states, in the DFT code, 6 runs (161 to 432 atoms): 17 to 35 s each on one H100.", "RPBE stresses of the perfect crystal, for its lattice, in the DFT code (3 atoms): 19 s on 16 vCPUs (AMD EPYC).", "RPBE single point, with a search for lower electronic states, in the DFT code, 6 runs (161 to 432 atoms): 16 to 37 s each on one H100.", "r²SCAN single point, with a search for lower electronic states, in the DFT code (162 atoms): 27 s on one H200.", "PBEsol single point, with a search for lower electronic states, in the DFT code (162 atoms): 14 s on one H200.", "RPBE single point, with a search for lower electronic states, in the DFT code (162 atoms): 22 s on one H200.", "r²SCAN single point, with a search for lower electronic states, in the DFT code, 7 runs (80 to 81 atoms): 231 to 630 s each on 8 vCPUs (AMD EPYC, AMD EPYC 9755, Intel Xeon).", "PBEsol single point, with a search for lower electronic states, in the DFT code, 5 runs (80 to 81 atoms): 78 to 146 s each on 8 vCPUs (AMD EPYC, AMD EPYC 9755, Intel Xeon).", "RPBE single point, with a search for lower electronic states, in the DFT code, 5 runs (80 to 81 atoms): 89 to 196 s each on 8 vCPUs (AMD EPYC, AMD EPYC 9755).", "r²SCAN relaxation (80 atoms): 58 s on 8 vCPUs (AMD EPYC).", "rev-vdW-DF2 stresses of the perfect crystal, for its lattice, in the DFT code (3 atoms): 36 s on 16 vCPUs (Intel Xeon).", "rev-vdW-DF2 single point, with a search for lower electronic states, in the DFT code, 2 runs (80 to 81 atoms): 112 to 144 s each on 8 vCPUs (AMD EPYC, Intel Xeon).", "r²SCAN relaxation (431 atoms): 15 s on one H100.", "rev-vdW-DF2 single point, with a search for lower electronic states, in the DFT code, 2 runs (431 to 432 atoms): 26 to 34 s each on one H100."]}